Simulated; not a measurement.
{"formula": "Zr6Al7", "space_group": "R-3m", "property": "orbital make-up of the electronic states", "method": {"name": "r²SCAN, with Löwdin's projections of the states", "program": "our DFT code", "known_error": "In our tests on 61 crystals, our DFT code and VASP agreed within 0.05 eV on a centre and 1 point on a share nine times in ten, but another choice of orbitals often changes a share by 10 to 60% of itself, and typically moves a centre by 0.1 eV, or by 0.3 for an early metal's d and 0.7 for a metal's p."}, "notes": ["Our DFT code projects the states on free atoms' orbitals, made orthogonal by Löwdin's method, and our own script averages over energy, so counts and shares are approximate.", "A shell's centre is the mean energy of the middle 80% of its filled states, over all its element's atoms, and its marks are the means around their 10% and 90% points. Its count includes its share of the bonds, so a formally empty shell has one too.", "Energies are from the Fermi level, and states are counted down to −17 eV. A shell may have gaps between its marks, so its centre is a mean and needn't be a level. Weight in a distant band can pull a mark far out, and the centre too.", "Densities of states are of both spins, and are converged to about 5%, except beside narrow peaks and in dips. Those at the Fermi level are averaged over about 0.1 eV, so beside a steep edge they take in its tail.", "The rest of the states lies in shells that aren't named, such as most elements' outer s, or in no orbital, as between the atoms. Most metals' empty p shells aren't projected on, so their neighbours' counts and shares take in part of that weight."], "structure": {"cell": {"a": 5.375, "c": 29.244}, "sites": [["Zr", "6c", 0, 0, 0.1655], ["Zr", "6c", 0, 0, 0.3508], ["Zr", "6c", 0, 0, 0.455], ["Al", "3a", 0, 0, 0], ["Al", "18h", 0.1642, 0.8358, 0.7423]], "relaxed_in": "r²SCAN", "starting_structure": "a guess, made by putting other elements into another crystal's structure, and relaxing or resizing it with learned potentials"}, "values": {"filled_shells": {"Zr 4d": {"electrons_per_atom": 3.1, "centre_eV": -1.48, "lower_mark_eV": -4.0, "upper_mark_eV": -0.4}, "Al 3p": {"electrons_per_atom": 2.3, "centre_eV": -3.23, "lower_mark_eV": -7.1, "upper_mark_eV": -0.9}}, "states_at_the_fermi_level_per_eV_per_atom": 0.5, "mean_states_per_eV_per_atom_in_ranges_from_the_fermi_level": {"−1.5 to 0 eV": 0.8, "−0.3 to 0 eV": 0.43, "0 to 0.3 eV": 0.43, "0 to 1.5 eV": 0.57}, "shares_at_the_fermi_level_percent": {"Zr 4d": 80, "Al 3p": 10, "the rest": 10}, "states_at_the_fermi_level_per_eV_per_atom_of_its_element": {"Zr 4d": 0.87, "Al 3p": 0.091}}, "ground_state": {"method": "r²SCAN", "program": "our DFT code", "energy_above_hull_meV_per_atom": 0, "magnetic_order": "none"}, "notes_on_the_results": {"notes": ["Within 1.5 eV of the Fermi level the density of states, per eV and atom and averaged over about 0.1 eV, is highest (1.10) at −0.70 eV. It stays above half of that from −2.23 to −0.28 eV, which reaches beyond those 1.5 eV. Within 1.5 eV of the Fermi level it is lowest (0.37) at +0.30 eV."]}, "run_times": {"this_property": ["Our DFT code, r²SCAN single point with density of states (13 atoms, 8×8×8 k-mesh, 14×14×14 k-mesh for the density of states): 28 s on 16 vCPUs (AMD EPYC)."]}}